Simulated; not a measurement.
{"formula": "Ag2HgSiS4", "space_group": "Pmn2_1", "property": "Seebeck coefficient against doping and temperature", "of": {"carriers": "holes"}, "method": {"name": "Boltzmann equation at a constant relaxation time, on r²SCAN's bands with spin–orbit coupling", "program": "The DFT code and BoltzTraP2 26.3.1", "known_error": "In our tests on 18 doped crystals with gaps under 1 eV in r²SCAN, it missed 76 measured coefficients by 24 μV/K in the median, and nine in ten by under 100."}, "notes": ["BoltzTraP2 interpolated the bands from 99 k-points that symmetry leaves distinct, and misses further points near the edges by about 1 meV.", "Each mass is that of one parabolic band with as many holes and the same conductivity or Seebeck coefficient. Those are of the holes alone, and count the undoped crystal's own among them.", "The values without an axis are for grains of all orientations side by side.", "While one sign of carrier conducts, the coefficient depends on how the relaxation time changes with energy, and not on its length. The second set of values has scattering in proportion to the density of states, which in doped crystals missed measurements by more, nearly always falling short, and sometimes had the wrong sign.", "Doping only moves the Fermi level in the static crystal's bands, which is crude at 10²¹ per cm³. Phonon drag and polarons are left out, and whether the crystal can be so doped or so heated isn't calculated.", "The remaining notes are on the crystal's structure and ground state.", "r²SCAN puts Cu's and Ag's filled d levels too high, so such a compound's gap is typically 0.6 to 1.1 eV too narrow, and can close."], "caution": "Some of these results are doubtful; see the notes after them.", "values": {"net_doping_per_cm3": [1e+18, 1e+19, 1e+20, 1e+21], "seebeck_coefficient_microvolt_per_K": {"300 K": [504, 309, 135, 54], "600 K": [614, 416, 230, 95], "900 K": [547, 484, 292, 128]}, "seebeck_coefficient_with_scattering_by_density_of_states_microvolt_per_K": {"300 K": [445, 251, 84, 8], "600 K": [535, 339, 151, 21], "900 K": [-172, 379, 205, 46]}, "seebeck_coefficient_by_axis_microvolt_per_K": {"a": {"300 K": [505, 309, 136, 53], "600 K": [614, 417, 230, 92], "900 K": [586, 481, 289, 120]}, "b": {"300 K": [498, 302, 126, 45], "600 K": [597, 400, 213, 91], "900 K": [500, 469, 280, 128]}, "c": {"300 K": [512, 316, 145, 64], "600 K": [632, 435, 249, 109], "900 K": [484, 507, 316, 151]}}, "conductivity_over_relaxation_time_1e18_per_ohm_m_s": {"300 K": [0.028, 0.28, 2.6, 19], "600 K": [0.024, 0.24, 2.3, 17], "900 K": [0.022, 0.2, 1.9, 15]}, "conductivity_over_relaxation_time_by_axis_1e18_per_ohm_m_s": {"a": {"300 K": [0.051, 0.5, 4.7, 35], "600 K": [0.043, 0.43, 4.1, 31], "900 K": [0.039, 0.35, 3.4, 27]}, "b": {"300 K": [0.021, 0.2, 1.8, 9.6], "600 K": [0.016, 0.16, 1.5, 9.2], "900 K": [0.014, 0.12, 1.1, 8.2]}, "c": {"300 K": [0.013, 0.13, 1.3, 12], "600 K": [0.012, 0.12, 1.2, 11], "900 K": [0.013, 0.11, 1.1, 9.7]}}, "undoped_seebeck_coefficient_microvolt_per_K": {"600 K": -534, "900 K": -380}, "undoped_seebeck_coefficient_with_scattering_by_density_of_states_microvolt_per_K": {"600 K": -791, "900 K": -532}, "undoped_seebeck_coefficient_by_axis_microvolt_per_K": {"a": {"600 K": -392, "900 K": -295}, "b": {"600 K": -590, "900 K": -425}, "c": {"600 K": -684, "900 K": -463}}, "undoped_conductivity_over_relaxation_time_1e18_per_ohm_m_s": {"600 K": 0.00045, "900 K": 0.017}, "undoped_conductivity_over_relaxation_time_by_axis_1e18_per_ohm_m_s": {"a": {"600 K": 0.00057, "900 K": 0.022}, "b": {"600 K": 0.00035, "900 K": 0.013}, "c": {"600 K": 0.00041, "900 K": 0.016}}, "undoped_carriers_of_each_sign_per_cm3": {"600 K": 3200000000000000.0, "900 K": 1.4e+17}, "fermi_level_below_the_valence_band_top_eV": {"300 K": [-0.09, -0.02, 0.06, 0.23], "600 K": [-0.24, -0.12, 0.02, 0.21], "900 K": [-0.42, -0.24, -0.05, 0.18]}, "conductivity_mass_in_electron_masses": {"300 K": [1.0, 1.0, 1.1, 1.5], "600 K": [1.2, 1.2, 1.2, 1.6], "900 K": [1.4, 1.4, 1.5, 1.9]}, "seebeck_mass_in_electron_masses": {"300 K": [1.1, 1.1, 1.1, 1.8], "600 K": [1.3, 1.3, 1.3, 1.7], "900 K": [1.4, 1.4, 1.5, 1.6]}, "highest_power_factor_over_relaxation_time_1e10_W_per_m_K2_s": {"300 K": 5.7, "600 K": 16, "900 K": 25}, "doping_at_that_power_factor_per_cm3": {"300 K": 8e+20, "600 K": 6e+20, "900 K": 7e+20}, "seebeck_coefficient_at_that_power_factor_microvolt_per_K": {"300 K": 61, "600 K": 119, "900 K": 155}, "with_a_coefficient_of_at_least_100_microvolt_per_K": {"highest_power_factor_over_relaxation_time_1e10_W_per_m_K2_s": {"300 K": 4.8}, "doping_at_that_power_factor_per_cm3": {"300 K": 1e+20}, "seebeck_coefficient_at_that_power_factor_microvolt_per_K": {"300 K": 126}}, "gap_of_these_bands_eV": 0.93}, "structure": {"cell": {"a": 7.665, "b": 7.04, "c": 6.636}, "sites": [["Ag", "4b", 0.2412, 0.1707, 0], ["Hg", "2a", 0, 0.3673, 0.4858], ["Si", "2a", 0, 0.6756, 0.9825], ["S", "2a", 0, 0.3913, 0.8726], ["S", "2a", 0, 0.6852, 0.3037], ["S", "4b", 0.2252, 0.827, 0.8778]], "relaxed_in": "r²SCAN", "starting_structure": "a guess, made by putting other elements into another crystal's structure, and relaxing or resizing it with learned potentials"}, "ground_state": {"method": "r²SCAN", "program": "dft", "energy_above_hull_meV_per_atom": 0, "magnetic_order": "none"}, "notes_on_the_results": {"notes": ["The undoped crystal's own electrons and holes change the coefficient by 10 μV/K or more up to 10¹⁸ per cm³ at 900 K, and the second set's often at heavier doping and lower temperature too. Those values hang on the gap, and on giving electrons and holes the same relaxation time. r²SCAN usually makes a gap too narrow. HSE06 gives these bands a gap of 1.65 eV.", "The bands have a gap of 0.93 eV, against a gap of 0.94 eV without spin–orbit coupling.", "Within 0.3 eV of their top, the valence bands have maxima at Γ (one valley) and at Γ (one valley, 0.16 eV lower).", "The undoped values hang on the gap, and the coefficient above all on the assumption that electrons and holes have the same relaxation time. At 600 K they hold only for a perfect crystal, since a real one's defects can outnumber so few carriers. At 300 K the gap is too wide for the sums to give them.", "The highest power factor is sought among the dopings of 10¹⁷ to 10²¹ per cm³ that give the coefficient the carriers' own sign, and leave the Fermi level within 0.5 eV of the gap. At 300 K its coefficient is under 100 μV/K in size, so the carriers' own conduction of heat would leave a poor thermoelectric."]}, "run_times": {"this_property": ["r²SCAN+SOC single point with band energies, 3 runs (16 atoms, 54 k-points): from 45 s (bands at 30 k-points) to 1.7 min (bands at 59 k-points) on 16 vCPUs (Intel Xeon), summing to 3.2 min.", "BoltzTraP2, band interpolation and Boltzmann transport (16 atoms, 18 bands, 99 irreducible k-points): 4 s on 4 vCPUs (AMD EPYC).", "BoltzTraP2, band interpolation and search for valleys (16 atoms, 18 bands, 99 irreducible k-points): 2 s on 4 vCPUs (AMD EPYC).", "Together these used 52 vCPU-minutes."]}}